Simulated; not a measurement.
{"series": "Thermal ALD from Ni(tmeda)Cl2 and Al(CH3)2Cl and then H2", "what_changes": "the film or its face", "about": "These values are gathered from the members' own records, and the series may have further members that aren't given here. A pair of members is compared in the methods that have both. The methods disagree on it if two put it in opposite orders, each by more than any stated margin, and it's otherwise too close to tell if one is within that margin. Signs are counted likewise. A percentage is null where the mean size is within the margin. Agreement between methods doesn't show that they're right.", "quantities": [{"quantity": "the lowest temperature at which one dose of the precursor by itself leaves a C atom a nm² in broken ligands, in K", "methods_and_checks": ["Our own mean-field simulations of thermal ALD on one face of the film, every 25 °C from 50 to 650 °C, with rate constants from plane-wave DFT: rev-vdW-DF2's structures and vibrations, and each functional's single points. Doses are 10 Pa of the precursor for 2 s and 100 Pa of each co-reactant for 10 s. optB88-vdW is close kin to rev-vdW-DF2, and RPBE has no dispersion, which can give a molecule a false barrier to landing. The model has only the film's own surface and buries free carbon only where a quantity says so, so it can miss the decomposition that ends a real window. It assumes that by-products never return, so that an uphill cycle can run, that a dose of Si or B limits itself, and that just one layer of a compound film can react in a cycle, and mixes freely. It also assumes that H and a co-reactant's own species don't crowd the precursor's, though in DFT's layers they do. Many windows rest on that, so a note gives rev-vdW-DF2's value with shared crowding where it differs. Each cycle has its own list of steps, whose choice can change a carbon-bearing precursor's growth hundreds of times, and decide whether there is any. A full layer can jam, since a step's products need their whole size in it, which can give a false lack of growth. Growth can be very sensitive to those sizes: making one residue 7% smaller cut one cycle's a hundredfold, and giving fragments that differ only in H their own sizes, in place of one, moved some onsets by over 200 K, in several functionals alike. Growth counts as the film's where it's near its composition, the precursor doesn't go on depositing with its residues, and no one foreign solid stays favoured, with over one atom a nm² of its foreign elements on the face, through all the doses (in unlimited growth, the precursor's) of the last cycle, or of most of the last ones where they swing. One usually is after some dose, so a real film may be impure. Growth doesn't count as self-limited where a longer dose of the precursor, or of a co-reactant with Al or Zn, was found to raise the deposit steeply, to several layers. All four functionals put every checked deposition from a halide, a carbonyl or RuO4 too far uphill, by about half of its enthalpy's mean size, so a lack of growth, or etching, may be false even where they agree. This model missed our pass mark against published processes (70% of each outcome right, and temperatures within 50 K, better than guessing their median and 75% in order). So did an earlier version, whose cases guided its changes. It ran at its own doses, on flat faces, and is fitted to no case, but wasn't built blind to any. Growth counted, self-limited or not, at any temperature that the paper tried, unless one foreign solid stayed favoured. The figures are rev-vdW-DF2's. Its new cases are too few for a pass. Of 6 processes that grew the metal, it grew it in 3, but all of those are just old cases with one more dose. In 6 that grew an oxide or a nitride, it grew no metal, but nothing else either. For 7 precursors, its temperatures of decomposition were a mean 219 K from the published ones (42% of the absolute temperature; +162 K with its sign), or 120 K (23%; +40 K) if their carbon can become graphite, against 85 K for guessing their median. Many of the published ones are only upper bounds, and one is disputed. On the old cases, which are no test of the changes, it grew the metal in 19 of the 24 that did (RPBE in 4, and rev-vdW-DF2 in 2 if every adsorbate crowds every other), and wrongly in 3 of the 11 that didn't. It was off by 78 K (16%; +58 K) in 18 lowest reported temperatures of growth, against 47 K for guessing, and by 267 K (50%; +255 K) in 8 of decomposition, or 126 K (24%; +37 K) with graphite, against 86 K. Temperatures outside 50 to 650 °C count as those ends, and without graphite 9 of the 15 precursors didn't decompose below 650 °C. Most of the processes that grew the metal burn the ligands of Ru, Rh or Ir, and none confirms the model's growth from a chloride, or of a silicide or an aluminide. The model also missed our pass mark on published processes for Co, Cu, Ni, Pt, W and four nitrides, with no silicide or aluminide among them. They were listed beforehand, but the model was then changed after runs on closely related cycles, and a few weren't calculated. In rev-vdW-DF2 it grew the metal in 13 of 15 that did (7 if every adsorbate crowds every other, and 4 in RPBE), though two of those were only a Cu precursor's own decomposition. The count stayed at 13 until more of nitrogen's steps were added, which made it 14, but that came after these results had been seen, so the gain is no test. It grew the metal in just 2 of 12 more that had been set aside as poorer tests. It grew a conducting nitride in 2 of 10 that did, and only from 450 °C. Of 28 that gave an oxide, another nitride or nothing, it wrongly grew the conductor in 11 (4 with that crowding), and nothing in 14. With O₂ or O₃ as the only co-reactant, all 12 processes of Co, Cu, Ni and W really gave oxides, but it gave the metal in 7. It was off by a mean 122 K (23% of the absolute temperature; +89 K with its sign) in 11 lowest reported temperatures of growth, most of all on the nitrides, against 79 K for guessing their median. In 11 temperatures of decomposition, many only bounds and none on Cu or Ni, it was off by 264 K (51%; +264 K), or 135 K (26%; +84 K) with graphite, against 66 K. Those figures count as 650 °C the 2 that didn't grow below that, and the 7 that didn't decompose (1 with graphite)."], "members": [{"member": "NiAl(100)", "note": "None up to 923 K in RPBE. Perhaps lower in rev-vdW-DF2 and r²SCAN+rVV10. Any metal from the precursor by itself grows at this compound face's rates, though it would soon cover the face, so such growth may be false. As the precursor lands, a ligand already lets go of much of its hold on the metal, so its binding includes that, and its first barriers aren't those of the whole molecule. Whether a search finds such a form is partly chance, and can make similar precursors' binding differ by over 2 eV. The precursor's carbon has no sink in the model's main runs, so any that stays shuts the face, and limits the growth by assumption. A lack of deposition by the precursor alone, or a window's upper end, is therefore no sign that it's stable. In the other limit, if its carbon can also become graphite with no barrier, which may be too easy, the precursor alone first goes on depositing at 350 °C in rev-vdW-DF2. Only bare C atoms and chains become graphite, so any other fragments can jam the face, and delay that by over 100 K. Each functional takes free Ni(tmeda)Cl2 at its own lowest spin, with 0 unpaired electrons in rev-vdW-DF2, but 2 in r²SCAN+rVV10 and 2 in RPBE. On the face they all began from rev-vdW-DF2's spin, so one that favours another may bind it too weakly, by up to several tenths of an eV. Near or below the simulated amounts of C*, DFT's layers rebuild the face or react, so their saturation is unsure, and a real face may go on reacting.", "rev-vdW-DF2": 323.0, "r²SCAN+rVV10": 323.0, "optB88-vdW": 348.0}, {"member": "NiAl(110)", "note": "With shared crowding, 598 K. The precursor's carbon has no sink in the model's main runs, so any that stays shuts the face, and limits the growth by assumption. A lack of deposition by the precursor alone, or a window's upper end, is therefore no sign that it's stable. In the other limit, if its carbon can also become graphite with no barrier, which may be too easy, the precursor alone first goes on depositing at 425 °C in rev-vdW-DF2. Only bare C atoms and chains become graphite, so any other fragments can jam the face, and delay that by over 100 K. Each functional takes free Ni(tmeda)Cl2 at its own lowest spin, with 0 unpaired electrons in rev-vdW-DF2, but 2 in r²SCAN+rVV10 and 2 in RPBE. On the face they all began from rev-vdW-DF2's spin, so one that favours another may bind it too weakly, by up to several tenths of an eV.", "rev-vdW-DF2": 448.0, "r²SCAN+rVV10": 348.0, "optB88-vdW": 648.0, "RPBE": 898.0}, {"member": "Ni₂Al₃(10-11)", "note": "None up to 923 K in rev-vdW-DF2, r²SCAN+rVV10, optB88-vdW and RPBE. In rev-vdW-DF2 it may lie at a temperature above 673 K whose equations couldn't be integrated. As the precursor lands, a ligand already lets go of much of its hold on the metal, so its binding includes that, and its first barriers aren't those of the whole molecule. Whether a search finds such a form is partly chance, and can make similar precursors' binding differ by over 2 eV. The precursor's carbon has no sink in the model's main runs, so any that stays shuts the face, and limits the growth by assumption. A lack of deposition by the precursor alone, or a window's upper end, is therefore no sign that it's stable. In the other limit, if its carbon can also become graphite with no barrier, which may be too easy, the precursor alone still stops up to 650 °C in rev-vdW-DF2. Other residues, or fragments that don't reach bare C, can still shut the face, so that is no sign of stability either. Each functional takes free Ni(tmeda)Cl2 at its own lowest spin, with 0 unpaired electrons in rev-vdW-DF2, but 2 in r²SCAN+rVV10 and 2 in RPBE. On the face they all began from rev-vdW-DF2's spin, so one that favours another may bind it too weakly, by up to several tenths of an eV."}], "agreement": {"margin": 25.0, "all methods but RPBE": {"on_each_member's_sign": {"agree": 2, "disagree": 0}, "on_each_pair's_order": {"agree": 0, "disagree": 0, "too_close_to_tell": 1}}, "all methods": {"on_each_member's_sign": {"agree": 2, "disagree": 0}, "on_each_pair's_order": {"agree": 0, "disagree": 0, "too_close_to_tell": 1}}, "r²SCAN+rVV10 against rev-vdW-DF2": {"on_each_member's_sign": {"agree": 2, "disagree": 0}, "on_each_pair's_order": {"agree": 0, "disagree": 0, "too_close_to_tell": 1}, "mean_difference": -50.0, "mean_absolute_difference_as_percent_of_the_mean_size": 13.0, "mean_absolute_difference_in_changes_between_members_as_percent_of_their_mean_size": 80.0}, "optB88-vdW against rev-vdW-DF2": {"on_each_member's_sign": {"agree": 2, "disagree": 0}, "on_each_pair's_order": {"agree": 1, "disagree": 0}, "mean_difference": 112.0, "mean_absolute_difference_as_percent_of_the_mean_size": 29.2, "mean_absolute_difference_in_changes_between_members_as_percent_of_their_mean_size": 140.0}}}, {"quantity": "the lowest temperature at which the precursor by itself goes on depositing if its carbon can also become graphite with no barrier, in K", "methods_and_checks": ["Our own mean-field simulations of thermal ALD on one face of the film, every 25 °C from 50 to 650 °C, with rate constants from plane-wave DFT: rev-vdW-DF2's structures and vibrations, and each functional's single points. Doses are 10 Pa of the precursor for 2 s and 100 Pa of each co-reactant for 10 s. optB88-vdW is close kin to rev-vdW-DF2, and RPBE has no dispersion, which can give a molecule a false barrier to landing. The model has only the film's own surface and buries free carbon only where a quantity says so, so it can miss the decomposition that ends a real window. It assumes that by-products never return, so that an uphill cycle can run, that a dose of Si or B limits itself, and that just one layer of a compound film can react in a cycle, and mixes freely. It also assumes that H and a co-reactant's own species don't crowd the precursor's, though in DFT's layers they do. Many windows rest on that, so a note gives rev-vdW-DF2's value with shared crowding where it differs. Each cycle has its own list of steps, whose choice can change a carbon-bearing precursor's growth hundreds of times, and decide whether there is any. A full layer can jam, since a step's products need their whole size in it, which can give a false lack of growth. Growth can be very sensitive to those sizes: making one residue 7% smaller cut one cycle's a hundredfold, and giving fragments that differ only in H their own sizes, in place of one, moved some onsets by over 200 K, in several functionals alike. Growth counts as the film's where it's near its composition, the precursor doesn't go on depositing with its residues, and no one foreign solid stays favoured, with over one atom a nm² of its foreign elements on the face, through all the doses (in unlimited growth, the precursor's) of the last cycle, or of most of the last ones where they swing. One usually is after some dose, so a real film may be impure. Growth doesn't count as self-limited where a longer dose of the precursor, or of a co-reactant with Al or Zn, was found to raise the deposit steeply, to several layers. All four functionals put every checked deposition from a halide, a carbonyl or RuO4 too far uphill, by about half of its enthalpy's mean size, so a lack of growth, or etching, may be false even where they agree. This model missed our pass mark against published processes (70% of each outcome right, and temperatures within 50 K, better than guessing their median and 75% in order). So did an earlier version, whose cases guided its changes. It ran at its own doses, on flat faces, and is fitted to no case, but wasn't built blind to any. Growth counted, self-limited or not, at any temperature that the paper tried, unless one foreign solid stayed favoured. The figures are rev-vdW-DF2's. Its new cases are too few for a pass. Of 6 processes that grew the metal, it grew it in 3, but all of those are just old cases with one more dose. In 6 that grew an oxide or a nitride, it grew no metal, but nothing else either. For 7 precursors, its temperatures of decomposition were a mean 219 K from the published ones (42% of the absolute temperature; +162 K with its sign), or 120 K (23%; +40 K) if their carbon can become graphite, against 85 K for guessing their median. Many of the published ones are only upper bounds, and one is disputed. On the old cases, which are no test of the changes, it grew the metal in 19 of the 24 that did (RPBE in 4, and rev-vdW-DF2 in 2 if every adsorbate crowds every other), and wrongly in 3 of the 11 that didn't. It was off by 78 K (16%; +58 K) in 18 lowest reported temperatures of growth, against 47 K for guessing, and by 267 K (50%; +255 K) in 8 of decomposition, or 126 K (24%; +37 K) with graphite, against 86 K. Temperatures outside 50 to 650 °C count as those ends, and without graphite 9 of the 15 precursors didn't decompose below 650 °C. Most of the processes that grew the metal burn the ligands of Ru, Rh or Ir, and none confirms the model's growth from a chloride, or of a silicide or an aluminide. The model also missed our pass mark on published processes for Co, Cu, Ni, Pt, W and four nitrides, with no silicide or aluminide among them. They were listed beforehand, but the model was then changed after runs on closely related cycles, and a few weren't calculated. In rev-vdW-DF2 it grew the metal in 13 of 15 that did (7 if every adsorbate crowds every other, and 4 in RPBE), though two of those were only a Cu precursor's own decomposition. The count stayed at 13 until more of nitrogen's steps were added, which made it 14, but that came after these results had been seen, so the gain is no test. It grew the metal in just 2 of 12 more that had been set aside as poorer tests. It grew a conducting nitride in 2 of 10 that did, and only from 450 °C. Of 28 that gave an oxide, another nitride or nothing, it wrongly grew the conductor in 11 (4 with that crowding), and nothing in 14. With O₂ or O₃ as the only co-reactant, all 12 processes of Co, Cu, Ni and W really gave oxides, but it gave the metal in 7. It was off by a mean 122 K (23% of the absolute temperature; +89 K with its sign) in 11 lowest reported temperatures of growth, most of all on the nitrides, against 79 K for guessing their median. In 11 temperatures of decomposition, many only bounds and none on Cu or Ni, it was off by 264 K (51%; +264 K), or 135 K (26%; +84 K) with graphite, against 66 K. Those figures count as 650 °C the 2 that didn't grow below that, and the 7 that didn't decompose (1 with graphite)."], "members": [{"member": "NiAl(100)", "note": "With shared crowding, 648 K. Any metal from the precursor by itself grows at this compound face's rates, though it would soon cover the face, so such growth may be false. As the precursor lands, a ligand already lets go of much of its hold on the metal, so its binding includes that, and its first barriers aren't those of the whole molecule. Whether a search finds such a form is partly chance, and can make similar precursors' binding differ by over 2 eV. The precursor's carbon has no sink in the model's main runs, so any that stays shuts the face, and limits the growth by assumption. A lack of deposition by the precursor alone, or a window's upper end, is therefore no sign that it's stable. In the other limit, if its carbon can also become graphite with no barrier, which may be too easy, the precursor alone first goes on depositing at 350 °C in rev-vdW-DF2. Only bare C atoms and chains become graphite, so any other fragments can jam the face, and delay that by over 100 K. Each functional takes free Ni(tmeda)Cl2 at its own lowest spin, with 0 unpaired electrons in rev-vdW-DF2, but 2 in r²SCAN+rVV10 and 2 in RPBE. On the face they all began from rev-vdW-DF2's spin, so one that favours another may bind it too weakly, by up to several tenths of an eV. Near or below the simulated amounts of C*, DFT's layers rebuild the face or react, so their saturation is unsure, and a real face may go on reacting.", "rev-vdW-DF2": 623.0, "r²SCAN+rVV10": 648.0, "optB88-vdW": 623.0, "RPBE": 848.0}, {"member": "NiAl(110)", "note": "With shared crowding, 723 K. The precursor's carbon has no sink in the model's main runs, so any that stays shuts the face, and limits the growth by assumption. A lack of deposition by the precursor alone, or a window's upper end, is therefore no sign that it's stable. In the other limit, if its carbon can also become graphite with no barrier, which may be too easy, the precursor alone first goes on depositing at 425 °C in rev-vdW-DF2. Only bare C atoms and chains become graphite, so any other fragments can jam the face, and delay that by over 100 K. Each functional takes free Ni(tmeda)Cl2 at its own lowest spin, with 0 unpaired electrons in rev-vdW-DF2, but 2 in r²SCAN+rVV10 and 2 in RPBE. On the face they all began from rev-vdW-DF2's spin, so one that favours another may bind it too weakly, by up to several tenths of an eV.", "rev-vdW-DF2": 698.0, "r²SCAN+rVV10": 773.0, "optB88-vdW": 698.0, "RPBE": 873.0}, {"member": "Ni₂Al₃(10-11)", "note": "No temperature can be given in rev-vdW-DF2, r²SCAN+rVV10, optB88-vdW and RPBE. In rev-vdW-DF2 it may lie at a temperature above 673 K whose equations couldn't be integrated. As the precursor lands, a ligand already lets go of much of its hold on the metal, so its binding includes that, and its first barriers aren't those of the whole molecule. Whether a search finds such a form is partly chance, and can make similar precursors' binding differ by over 2 eV. The precursor's carbon has no sink in the model's main runs, so any that stays shuts the face, and limits the growth by assumption. A lack of deposition by the precursor alone, or a window's upper end, is therefore no sign that it's stable. In the other limit, if its carbon can also become graphite with no barrier, which may be too easy, the precursor alone still stops up to 650 °C in rev-vdW-DF2. Other residues, or fragments that don't reach bare C, can still shut the face, so that is no sign of stability either. Each functional takes free Ni(tmeda)Cl2 at its own lowest spin, with 0 unpaired electrons in rev-vdW-DF2, but 2 in r²SCAN+rVV10 and 2 in RPBE. On the face they all began from rev-vdW-DF2's spin, so one that favours another may bind it too weakly, by up to several tenths of an eV."}], "agreement": {"margin": 25.0, "all methods but RPBE": {"on_each_member's_sign": {"agree": 2, "disagree": 0}, "on_each_pair's_order": {"agree": 1, "disagree": 0}}, "all methods": {"on_each_member's_sign": {"agree": 2, "disagree": 0}, "on_each_pair's_order": {"agree": 0, "disagree": 0, "too_close_to_tell": 1}}, "r²SCAN+rVV10 against rev-vdW-DF2": {"on_each_member's_sign": {"agree": 2, "disagree": 0}, "on_each_pair's_order": {"agree": 1, "disagree": 0}, "mean_difference": 50.0, "mean_absolute_difference_as_percent_of_the_mean_size": 7.6, "mean_absolute_difference_in_changes_between_members_as_percent_of_their_mean_size": 66.7}, "optB88-vdW against rev-vdW-DF2": {"on_each_member's_sign": {"agree": 2, "disagree": 0}, "on_each_pair's_order": {"agree": 1, "disagree": 0}, "mean_difference": 0.0, "mean_absolute_difference_as_percent_of_the_mean_size": 0.0, "mean_absolute_difference_in_changes_between_members_as_percent_of_their_mean_size": 0.0}, "RPBE against rev-vdW-DF2": {"on_each_member's_sign": {"agree": 2, "disagree": 0}, "on_each_pair's_order": {"agree": 0, "disagree": 0, "too_close_to_tell": 1}, "mean_difference": 200.0, "mean_absolute_difference_as_percent_of_the_mean_size": 30.3, "mean_absolute_difference_in_changes_between_members_as_percent_of_their_mean_size": 66.7}}}, {"quantity": "the width of the film's window of self-limited growth up to 400 °C, in K (25 for each temperature in it)", "methods_and_checks": ["Our own mean-field simulations of thermal ALD on one face of the film, every 25 °C from 50 to 650 °C, with rate constants from plane-wave DFT: rev-vdW-DF2's structures and vibrations, and each functional's single points. Doses are 10 Pa of the precursor for 2 s and 100 Pa of each co-reactant for 10 s. optB88-vdW is close kin to rev-vdW-DF2, and RPBE has no dispersion, which can give a molecule a false barrier to landing. The model has only the film's own surface and buries free carbon only where a quantity says so, so it can miss the decomposition that ends a real window. It assumes that by-products never return, so that an uphill cycle can run, that a dose of Si or B limits itself, and that just one layer of a compound film can react in a cycle, and mixes freely. It also assumes that H and a co-reactant's own species don't crowd the precursor's, though in DFT's layers they do. Many windows rest on that, so a note gives rev-vdW-DF2's value with shared crowding where it differs. Each cycle has its own list of steps, whose choice can change a carbon-bearing precursor's growth hundreds of times, and decide whether there is any. A full layer can jam, since a step's products need their whole size in it, which can give a false lack of growth. Growth can be very sensitive to those sizes: making one residue 7% smaller cut one cycle's a hundredfold, and giving fragments that differ only in H their own sizes, in place of one, moved some onsets by over 200 K, in several functionals alike. Growth counts as the film's where it's near its composition, the precursor doesn't go on depositing with its residues, and no one foreign solid stays favoured, with over one atom a nm² of its foreign elements on the face, through all the doses (in unlimited growth, the precursor's) of the last cycle, or of most of the last ones where they swing. One usually is after some dose, so a real film may be impure. Growth doesn't count as self-limited where a longer dose of the precursor, or of a co-reactant with Al or Zn, was found to raise the deposit steeply, to several layers. All four functionals put every checked deposition from a halide, a carbonyl or RuO4 too far uphill, by about half of its enthalpy's mean size, so a lack of growth, or etching, may be false even where they agree. This model missed our pass mark against published processes (70% of each outcome right, and temperatures within 50 K, better than guessing their median and 75% in order). So did an earlier version, whose cases guided its changes. It ran at its own doses, on flat faces, and is fitted to no case, but wasn't built blind to any. Growth counted, self-limited or not, at any temperature that the paper tried, unless one foreign solid stayed favoured. The figures are rev-vdW-DF2's. Its new cases are too few for a pass. Of 6 processes that grew the metal, it grew it in 3, but all of those are just old cases with one more dose. In 6 that grew an oxide or a nitride, it grew no metal, but nothing else either. For 7 precursors, its temperatures of decomposition were a mean 219 K from the published ones (42% of the absolute temperature; +162 K with its sign), or 120 K (23%; +40 K) if their carbon can become graphite, against 85 K for guessing their median. Many of the published ones are only upper bounds, and one is disputed. On the old cases, which are no test of the changes, it grew the metal in 19 of the 24 that did (RPBE in 4, and rev-vdW-DF2 in 2 if every adsorbate crowds every other), and wrongly in 3 of the 11 that didn't. It was off by 78 K (16%; +58 K) in 18 lowest reported temperatures of growth, against 47 K for guessing, and by 267 K (50%; +255 K) in 8 of decomposition, or 126 K (24%; +37 K) with graphite, against 86 K. Temperatures outside 50 to 650 °C count as those ends, and without graphite 9 of the 15 precursors didn't decompose below 650 °C. Most of the processes that grew the metal burn the ligands of Ru, Rh or Ir, and none confirms the model's growth from a chloride, or of a silicide or an aluminide. The model also missed our pass mark on published processes for Co, Cu, Ni, Pt, W and four nitrides, with no silicide or aluminide among them. They were listed beforehand, but the model was then changed after runs on closely related cycles, and a few weren't calculated. In rev-vdW-DF2 it grew the metal in 13 of 15 that did (7 if every adsorbate crowds every other, and 4 in RPBE), though two of those were only a Cu precursor's own decomposition. The count stayed at 13 until more of nitrogen's steps were added, which made it 14, but that came after these results had been seen, so the gain is no test. It grew the metal in just 2 of 12 more that had been set aside as poorer tests. It grew a conducting nitride in 2 of 10 that did, and only from 450 °C. Of 28 that gave an oxide, another nitride or nothing, it wrongly grew the conductor in 11 (4 with that crowding), and nothing in 14. With O₂ or O₃ as the only co-reactant, all 12 processes of Co, Cu, Ni and W really gave oxides, but it gave the metal in 7. It was off by a mean 122 K (23% of the absolute temperature; +89 K with its sign) in 11 lowest reported temperatures of growth, most of all on the nitrides, against 79 K for guessing their median. In 11 temperatures of decomposition, many only bounds and none on Cu or Ni, it was off by 264 K (51%; +264 K), or 135 K (26%; +84 K) with graphite, against 66 K. Those figures count as 650 °C the 2 that didn't grow below that, and the 7 that didn't decompose (1 with graphite)."], "members": [{"member": "NiAl(100)", "note": "Any metal from the precursor by itself grows at this compound face's rates, though it would soon cover the face, so such growth may be false. As the precursor lands, a ligand already lets go of much of its hold on the metal, so its binding includes that, and its first barriers aren't those of the whole molecule. Whether a search finds such a form is partly chance, and can make similar precursors' binding differ by over 2 eV. The precursor's carbon has no sink in the model's main runs, so any that stays shuts the face, and limits the growth by assumption. A lack of deposition by the precursor alone, or a window's upper end, is therefore no sign that it's stable. In the other limit, if its carbon can also become graphite with no barrier, which may be too easy, the precursor alone first goes on depositing at 350 °C in rev-vdW-DF2. Only bare C atoms and chains become graphite, so any other fragments can jam the face, and delay that by over 100 K. Each functional takes free Ni(tmeda)Cl2 at its own lowest spin, with 0 unpaired electrons in rev-vdW-DF2, but 2 in r²SCAN+rVV10 and 2 in RPBE. On the face they all began from rev-vdW-DF2's spin, so one that favours another may bind it too weakly, by up to several tenths of an eV. Near or below the simulated amounts of C*, DFT's layers rebuild the face or react, so their saturation is unsure, and a real face may go on reacting.", "rev-vdW-DF2": 0.0, "r²SCAN+rVV10": 0.0, "optB88-vdW": 0.0, "RPBE": 0.0}, {"member": "NiAl(110)", "note": "The precursor's carbon has no sink in the model's main runs, so any that stays shuts the face, and limits the growth by assumption. A lack of deposition by the precursor alone, or a window's upper end, is therefore no sign that it's stable. In the other limit, if its carbon can also become graphite with no barrier, which may be too easy, the precursor alone first goes on depositing at 425 °C in rev-vdW-DF2. Only bare C atoms and chains become graphite, so any other fragments can jam the face, and delay that by over 100 K. Each functional takes free Ni(tmeda)Cl2 at its own lowest spin, with 0 unpaired electrons in rev-vdW-DF2, but 2 in r²SCAN+rVV10 and 2 in RPBE. On the face they all began from rev-vdW-DF2's spin, so one that favours another may bind it too weakly, by up to several tenths of an eV. ", "rev-vdW-DF2": 0.0, "r²SCAN+rVV10": 0.0, "optB88-vdW": 0.0, "RPBE": 0.0}, {"member": "Ni₂Al₃(10-11)", "note": "As the precursor lands, a ligand already lets go of much of its hold on the metal, so its binding includes that, and its first barriers aren't those of the whole molecule. Whether a search finds such a form is partly chance, and can make similar precursors' binding differ by over 2 eV. The precursor's carbon has no sink in the model's main runs, so any that stays shuts the face, and limits the growth by assumption. A lack of deposition by the precursor alone, or a window's upper end, is therefore no sign that it's stable. In the other limit, if its carbon can also become graphite with no barrier, which may be too easy, the precursor alone still stops up to 650 °C in rev-vdW-DF2. Other residues, or fragments that don't reach bare C, can still shut the face, so that is no sign of stability either. Each functional takes free Ni(tmeda)Cl2 at its own lowest spin, with 0 unpaired electrons in rev-vdW-DF2, but 2 in r²SCAN+rVV10 and 2 in RPBE. On the face they all began from rev-vdW-DF2's spin, so one that favours another may bind it too weakly, by up to several tenths of an eV. At 275 °C in optB88-vdW the cycles don't settle, but swing, and their mean is given. Such swings need the model's uniform layer, and may not be real. In rev-vdW-DF2 at 325 to 400 °C a dose converts or removes nearly all of the main solid in the one layer within reach, so with a deeper reach it might go on.", "rev-vdW-DF2": 0.0, "r²SCAN+rVV10": 0.0, "optB88-vdW": 0.0, "RPBE": 0.0}], "agreement": {"margin": 25.0, "all methods but RPBE": {"on_each_member's_sign": {"agree": 0, "disagree": 0, "too_close_to_tell": 3}, "on_each_pair's_order": {"agree": 0, "disagree": 0, "too_close_to_tell": 3}}, "all methods": {"on_each_member's_sign": {"agree": 0, "disagree": 0, "too_close_to_tell": 3}, "on_each_pair's_order": {"agree": 0, "disagree": 0, "too_close_to_tell": 3}}, "r²SCAN+rVV10 against rev-vdW-DF2": {"on_each_member's_sign": {"agree": 0, "disagree": 0, "too_close_to_tell": 3}, "on_each_pair's_order": {"agree": 0, "disagree": 0, "too_close_to_tell": 3}, "mean_difference": 0.0, "mean_absolute_difference_as_percent_of_the_mean_size": null, "mean_absolute_difference_in_changes_between_members_as_percent_of_their_mean_size": null}, "optB88-vdW against rev-vdW-DF2": {"on_each_member's_sign": {"agree": 0, "disagree": 0, "too_close_to_tell": 3}, "on_each_pair's_order": {"agree": 0, "disagree": 0, "too_close_to_tell": 3}, "mean_difference": 0.0, "mean_absolute_difference_as_percent_of_the_mean_size": null, "mean_absolute_difference_in_changes_between_members_as_percent_of_their_mean_size": null}, "RPBE against rev-vdW-DF2": {"on_each_member's_sign": {"agree": 0, "disagree": 0, "too_close_to_tell": 3}, "on_each_pair's_order": {"agree": 0, "disagree": 0, "too_close_to_tell": 3}, "mean_difference": 0.0, "mean_absolute_difference_as_percent_of_the_mean_size": null, "mean_absolute_difference_in_changes_between_members_as_percent_of_their_mean_size": null}}}]}